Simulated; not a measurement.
{"property": "nucleation of a metal on a surface: a small cluster, flat against heaped", "metal": "Ir", "atoms": 4, "substrate": "bare TiC(100)", "series": ["Ir clusters on bare TiC(100), by the number of atoms", "Clusters of 4 atoms on bare TiC(100), by the metal", "Clusters of 4 Ir atoms, by the substrate"], "slab": "The slab was cut from the bulk crystal, with 4 atomic layers. The lowest 2 are held at the bulk's places. Its cell has 104 atoms. ", "method": "Plane-wave PAW DFT, with a dipole correction, a 3×3 k-mesh and 0.15 eV of Gaussian smearing, from which the energies are extrapolated to none. r²SCAN+rVV10 (cutoff 570 eV) chose the structures. RPBE (420 eV) and PBEsol (420 eV) relaxed those again wherever they give a value, with no wider search. All are on r²SCAN+rVV10's lattice. In the DFT code each final energy had a search for lower electronic states with collinear spins, which doesn't try every magnetic order. There is no spin–orbit, zero-point or thermal term, and no vibrations were calculated. The free atom is in each method's lowest state, which needn't be the real atom's.", "search": "The learned potentials PET-MAD-S v1.6.0 and PET-OMat-S v1.0.0 (with D3) and a third one relaxed 466 random, grown and altered starts, and any that split or came within 4.3 Å of its periodic image was dropped. r²SCAN+rVV10 at 450 eV on a 2×2 k-mesh shifted off Γ began to relax 20 of their low structures, and went on with 4, of which 2 had the full settings. A potential also chose some of the relaxations' steps, but every structure here ends on DFT's own forces (at most 0.06 eV/Å, or 0.08 in the other relaxed methods).", "definitions": "A cluster is heaped if an atom sits on top of others, or stands over 1.2 Å above one and clearly further from the slab, so an upright one counts. Any other is called flat, and can be tilted, puckered or even three-dimensional. Either may be a saddle. One under which a bond of the slab has parted counts apart, as reacted. Reactions, alloying and defects weren't searched for. But for their difference, the energies are of the lower of flat and heaped, and a positive binding is a gain.", "known_errors": "This method missed our own marks against measurements. In r²SCAN+rVV10, dimers' binding on metals had a median error of 47% (0.09 eV; always guessing the measured median gives 34%), too strong in 6 of 14, with the right sign in 10 of 11 changes over 0.1 eV. Lone atoms' binding, nearly all on metals, had a median error of 26% (0.53 eV; always guessing the measured median gives 15%), too strong in 21 of 26, with the right sign in 48 of 62 changes over 0.1 eV. Whether the flat cluster of six is the lower gave the observed wetting in 50 of 59 pairs, and wrongly said 'wets' in 9 and 'does not wet' in 0, while guessing that metals alone are wetted gets 50. No nitride, silica or passivated face was among these. A search of twice the effort from another seed, on 25 random pairs of this sort, ended over 0.1 eV lower for 8 of 129 structures and as much higher for 1 (by at most 1.2 eV, or 11% of that one's binding against free atoms). It found 6 forms that the first hadn't, and missed 3. With a denser mesh (and a metal one layer thicker) or a wider sheet, the binding per atom of 12 clusters of four against free atoms moved by at most 0.09 eV (2%). Heaped less flat moved by at most 0.11 eV (10% of its mean size), but for one case whose new search missed the lowest heap, by 2.0 eV.", "energies_eV": {"heaped less flat, for the whole cluster (positive if flat is lower)": {"r²SCAN+rVV10": 1.0, "RPBE": 0.75, "PBEsol": 1.2}, "binding per atom, against lone adatoms": {"r²SCAN+rVV10": 0.94, "RPBE": 0.83, "PBEsol": 0.94}, "binding of the last atom, against a lone adatom": {"r²SCAN+rVV10": 1.13, "RPBE": 0.91, "PBEsol": 1.24}, "energy per atom over the bulk metal": {"r²SCAN+rVV10": 1.57, "RPBE": 1.32, "PBEsol": 1.49}, "binding per atom, against free atoms": {"r²SCAN+rVV10": 6.01, "RPBE": 5.21, "PBEsol": 6.88}, "binding against two clusters, of 2 and 2 atoms": {"r²SCAN+rVV10": 1.62, "PBEsol": 1.65}}, "agreement_on_the_sign": {"heaped less flat, for the whole cluster (positive if flat is lower)": "all 3 methods agree", "binding per atom, against lone adatoms": "all 3 methods agree"}, "structures_in_r²SCAN+rVV10": {"surface_cell_ang": [[11.02, 0.0], [0.0, 11.02]], "flat": {"shape": "planar", "raised_atoms": 0, "distances_between_neighbours_ang": [2.48, 2.48, 2.48, 2.48], "each_atom's_nearest_in_the_slab_ang": ["C 1.91", "C 1.91", "C 1.91", "C 1.91"], "heights_over_the_clean_slab's_highest_atom_but_H_ang": [1.86, 1.86, 1.86, 1.86], "largest_move_of_a_slab_atom_but_H_ang": 0.12, "bader_charge_e": -0.75, "atoms'_Hirshfeld_moments_muB": [0.6, 0.6, 0.6, 0.6], "moment_of_the_cell_muB": 2.9, "work_function_eV": 4.75, "binding_within_the_cluster_lifted_off_and_frozen_eV": 12.55, "binding_of_that_frozen_cluster_to_the_slab_eV": 11.49, "distance_to_its_periodic_image_ang": 7.6, "atoms_from_its_middle_ang": ["Ir -1.72 -0.35 0.00", "Ir -0.35 1.72 0.00", "Ir 0.35 -1.72 0.00", "Ir 1.72 0.35 0.00"], "nearest_slab_atoms_ang": ["C 0.44 -2.16 -1.86", "C -0.43 2.16 -1.85", "C -2.16 -0.43 -1.86", "C 2.16 0.44 -1.86", "Ti 0.00 0.00 -2.00", "Ti -2.64 1.76 -1.96", "Ti -1.76 -2.64 -1.96", "Ti 1.76 2.64 -1.96", "Ti 2.64 -1.76 -1.96", "Ti -4.28 -0.87 -1.93", "Ti 0.87 -4.28 -1.93", "Ti -0.87 4.28 -1.93", "Ti 4.28 0.87 -1.93"]}, "heaped": {"shape": "three-dimensional", "raised_atoms": 1, "distances_between_neighbours_ang": [2.45, 2.45, 2.5, 2.54, 2.55], "each_atom's_nearest_in_the_slab_ang": ["C 1.90", "C 1.92", "Ti 3.48", "C 1.90"], "heights_over_the_clean_slab's_highest_atom_but_H_ang": [1.82, 1.85, 3.39, 1.82], "largest_move_of_a_slab_atom_but_H_ang": 0.11, "bader_charge_e": -0.77, "atoms'_Hirshfeld_moments_muB": [0.5, 0.8, 0.8, 0.5], "moment_of_the_cell_muB": 2.9, "work_function_eV": 4.69, "binding_within_the_cluster_lifted_off_and_frozen_eV": 11.88, "binding_of_that_frozen_cluster_to_the_slab_eV": 11.17, "distance_to_its_periodic_image_ang": 7.4, "atoms_from_its_middle_ang": ["Ir 0.00 -1.90 -0.40", "Ir 1.33 0.27 -0.37", "Ir -0.60 -0.12 1.17", "Ir -0.73 1.76 -0.40"], "nearest_slab_atoms_ang": ["C -0.22 -2.29 -2.25", "C -1.09 2.02 -2.25", "C 1.57 0.32 -2.27", "Ti -0.71 -0.14 -2.30", "Ti 1.14 2.50 -2.28", "Ti 2.01 -1.87 -2.28", "Ti 3.68 0.74 -2.30", "Ti -2.38 -2.70 -2.30", "Ti -3.23 1.57 -2.31", "Ti 0.24 -4.40 -2.30", "Ti -1.49 4.16 -2.30"]}}, "lone_adatom": {"binding_against_the_free_atom_eV": {"r²SCAN+rVV10": 5.07, "RPBE": 4.39, "PBEsol": 5.95}, "in_r²SCAN+rVV10": {"each_atom's_nearest_in_the_slab_ang": ["C 2.03, C 2.03"], "heights_over_the_clean_slab's_highest_atom_but_H_ang": [1.57], "largest_move_of_a_slab_atom_but_H_ang": 0.22, "bader_charge_e": -0.14, "atoms'_Hirshfeld_moments_muB": [0.0], "moment_of_the_cell_muB": 0.0, "work_function_eV": 4.25}}, "free_atom's_unpaired_electrons": {"r²SCAN+rVV10": 3.0, "RPBE": 3.0, "PBEsol": 3.0}, "bulk_metal_cohesive_energy_eV": {"r²SCAN+rVV10": 7.58, "RPBE": 6.53, "PBEsol": 8.38}, "clean_slab_in_r²SCAN+rVV10": {"work_function_eV": 4.5}, "other_runs": "Those of the lone adatom, the clean slab and the other references are in this pair's record of two atoms, and each smaller cluster's in its own.", "run_times": ["relaxations with a learned potential, and not DFT, 5 runs (108 atoms): 1 to 15 s each on one shared H100.", "search for a cluster's structures on the learned potential PET-MAD-S v1.6.0 (108 atoms): 617 s on 8 vCPUs (AMD EPYC).", "search for a cluster's structures on the learned potential PET-OMat-S v1.0.0 (108 atoms): 363 s on 8 vCPUs (Intel Xeon).", "r²SCAN+rVV10 points of a first look at a cluster, in the DFT code, 9 runs (108 atoms): 95 to 307 s each on 16 vCPUs (AMD EPYC, Intel Xeon).", "r²SCAN+rVV10 points of a first look at a cluster (first steps chosen on PET-MAD-S v1.6.0, corrected to them), in the DFT code, 6 runs (108 atoms): 144 to 447 s each on 16 vCPUs (AMD EPYC, Intel Xeon).", "r²SCAN+rVV10 points of a first look at a cluster (first steps chosen on PET-OMat-S v1.0.0, corrected to them), in the DFT code, 5 runs (108 atoms): 108 to 295 s each on 16 vCPUs (AMD EPYC, Intel Xeon).", "r²SCAN+rVV10 points that relax a cluster (first steps chosen on PET-MAD-S v1.6.0, corrected to them), in the DFT code (108 atoms): 222 s on 16 vCPUs (Intel Xeon).", "r²SCAN+rVV10 points that relax a cluster, with the search for lower states (first steps chosen on PET-MAD-S v1.6.0, corrected to them), in the DFT code, 2 runs (108 atoms): 491 to 855 s each on 32 vCPUs (AMD EPYC, Intel Xeon).", "RPBE points that relax a cluster, with the search for lower states (first steps chosen on PET-MAD-S v1.6.0, corrected to them), in the DFT code, 2 runs (108 atoms): 248 to 285 s each on 32 vCPUs (AMD EPYC).", "PBEsol points that relax a cluster, with the search for lower states (first steps chosen on PET-MAD-S v1.6.0, corrected to them), in the DFT code, 2 runs (108 atoms): 285 to 549 s each on 32 vCPUs (AMD EPYC, Intel Xeon).", "r²SCAN+rVV10 single points of a cluster lifted off its slab, with the search for lower states, in the DFT code, 2 runs (4 atoms): 202 to 605 s each on 8 vCPUs (AMD EPYC)."]}